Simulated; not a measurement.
{"property": "binding of a point defect to a dislocation", "host": "Ta", "host_structure": "bcc", "dislocation": "⟨100⟩ edge dislocation", "burgers_vector": "⟨100⟩, 3.28 Å long", "line": "⟨011⟩", "glide_plane": "{011}", "defect": "P in place of Ta", "series": ["Substitutes for Ta, and its vacancy, at the ⟨100⟩ edge dislocation in Ta, by defect", "P in place of Ta at the dislocations of Ta, by dislocation", "Substitutional P at the ⟨100⟩ edge dislocation in bcc elements, by host"], "definition": "The defect's energy in the perfect crystal less that at its best place found at the core, each over the same cell without it, so that a positive value means attraction. The defect is defined by the atoms added and removed, and may take any shape.", "cell": "A periodic cell of 408 atoms, 9.3 Å long along the line, has two straight dislocations of opposite sign. Each lies 19 Å from the nearest other, and the cell was strained to cancel its mean normal stresses across the line, which leaves shear stresses of up to 0.1 GPa. One dislocation takes the defect.", "method": "Plane-wave PAW DFT in our DFT code, at 0 K, with no vibrations or spin–orbit coupling. Every run has a cutoff of 330 eV (the middle of its fade, and below the program's default for many elements), with our DFT code's larger frozen core for Ta, and Gaussian smearing of 0.25 eV. PBEsol relaxed the structures, at its own lattice. The values in r²SCAN and RPBE are single points on those, scaled to each one's own volume. Each supercell's energy follows our DFT code's search for lower electronic states, magnetic ones included. The reference is a perfect supercell of 252 atoms with the same length along the line. Forces are under 0.02 eV/Å, with the atoms over 11 Å across the line from the defect held, on a 1×1×2 k-mesh that is shifted by a quarter step. Half-shifted meshes of 2×2×7 and 3×3×7 in the two cells, run from the same moments with no new search, change PBEsol's binding by +0.01 eV, which is added to each method's value. They also decide between places within 0.08 eV.", "search": "At the core the learned potential PET-MAD made 47 relaxations, from unlike sites and from random leaps. DFT relaxed 4 structures: the lowest of those and some sites picked for their strain or bonding. The perfect crystal was searched likewise, with 2 in DFT.", "known_errors": "This kind of calculation narrowly missed its check against measurements. r²SCAN gave 9 of 13 bindings within a factor of 1.5 (median error 18%), while H in Al, N in Fe, O in Ta and Ag in Al were 36 to 70% too weak. Differences between like cases had 13 of 16 signs right, but a median error of 53%, where 50% was allowed. That covers only the hosts Al, Fe, Ni, Cu, Ag, Ta and W. In a test with embedded-atom potentials, this cell bound a vacancy 25% more strongly in W and 1% more strongly in Fe than a cell over twice as wide. In 5 DFT repeats, a line at least half as long again changed the binding by 0.015 eV (3%) on average. In 11 random cases, a search twice as wide and from another seed changed none by over 0.03 eV (3%). On nine bindings in Al, Cu, Mo and W, eight of them in smaller cells, r²SCAN in VASP differed by 0.012 eV (2%) on average, and by at most 0.035 eV (9%). On 27 in Al, Nb and Ta it differed by 0.029 eV (4%) on average, and most for Fe, whose moments differed too: by 0.12 eV (14%) in Ta, and by 0.23 eV in Nb, where our DFT code found no binding. In 58 tests of r²SCAN, PBEsol and RPBE on small cells, these settings gave forces within 0.5% of those at 600 eV with the default cores.", "binding_energy_eV": {"PBEsol": 2.98, "r²SCAN": 3.07, "RPBE": 2.88}, "agreement": "All find attraction. They span 0.19 eV, or 6% of their mean size.", "by_place": {"about": "PBEsol's binding at each unlike place that it relaxed, on the relaxations' mesh, plus the finer meshes' change of the best place's binding. So the other rows can be 0.1 eV off.", "columns": ["x from the core's middle (Å)", "y", "the clean site's volume (% over the crystal's)", "nearest atoms", "binding (eV)"], "rows": [[0.4, -1.2, -9.6, "11 Ta at 2.56–3.15 Å", 2.98], [-1.2, -1.2, -3.0, "11 Ta at 2.53–3.15 Å", 2.86], [0.4, 2.1, 23.6, "8 Ta at 2.53–3.11 Å", 0.85], [-13.6, 0.0, 0.0, "11 Ta at 2.70–3.17 Å", 0.0, "between the dislocations"]]}, "structures_in_PBEsol": {"about": "Of the main states. Atoms are given in Å from the guest, with z along the line, and at the core y normal to {011}. The crystal's nearest neighbours are 2.84 Å apart. A Löwdin charge depends on its basis, and suits only a comparison of the two places.", "clean_core": {"atoms_unlike_the_crystal's_by_common_neighbour_analysis_in_4.64_ang_of_line": {"other": 10}}, "at_the_core": {"ang_from_the_core's_middle": 1.3, "side": "the extra half-plane's (compressed)", "clean_site's_Voronoi_volume_percent_over_the_crystal's": -9.6, "nearest_atoms": "11 Ta at 2.56–3.15 Å", "ang_off_its_site": 0.09, "host_atoms_that_moved_over_0.3_bonds": 0, "Lowdin_charge_e": -0.04, "moment_added_to_the_cell_muB": 0.0, "atoms": ["P 0.00 0.00 0.00", "Ta 0.02 2.56 0.00", "Ta 1.54 -2.05 0.00", "Ta -1.55 -2.06 0.00", "Ta -1.35 0.33 -2.23", "Ta -1.35 0.33 2.23", "Ta 1.31 0.40 2.25", "Ta 1.30 0.40 -2.26", "Ta 2.72 0.55 0.00", "Ta -2.74 0.55 0.00", "Ta -0.01 -2.12 2.33", "Ta -0.01 -2.12 -2.33"]}, "in_the_perfect_crystal": {"nearest_atoms": "14 Ta at 2.79–3.30 Å", "ang_off_its_site": 0.01, "host_atoms_that_moved_over_0.3_bonds": 0, "Lowdin_charge_e": -0.19, "moment_added_to_the_cell_muB": 0.0, "atoms": ["P 0.00 0.00 0.00", "Ta -1.61 -2.28 0.01", "Ta -1.61 2.29 0.01", "Ta -1.60 0.00 -2.29", "Ta 1.63 2.28 0.01", "Ta 1.63 -2.29 0.01", "Ta -1.60 0.00 2.30", "Ta 1.63 0.01 -2.29", "Ta 1.62 0.00 2.30", "Ta -3.27 0.00 0.01", "Ta 0.01 -2.33 -2.32", "Ta 0.01 2.33 -2.32", "Ta 3.30 0.00 0.01", "Ta 0.01 -2.33 2.34", "Ta 0.01 2.33 2.34"]}}, "run_times": ["PBEsol relaxation of the host alone in the dipole's cell, with a search for lower electronic states, in our DFT code (408 atoms): 94 s on one H100.", "a search of a defect's sites and shapes, with the learned potential PET-MAD, 2 runs (252 to 408 atoms): 82 to 211 s each on 16 vCPUs (AMD EPYC, Intel Xeon).", "PBEsol relaxation of the defect in the dipole's cell, with a search for lower electronic states, in our DFT code, 4 runs (408 atoms): 91 to 102 s each on one H100.", "PBEsol single point of the host alone in the dipole's cell, on a finer mesh, in our DFT code (408 atoms): 31 s on one H100.", "PBEsol single point of the defect in the dipole's cell, on a finer mesh, in our DFT code (408 atoms): 30 s on one H100.", "r²SCAN single point of the defect in the dipole's cell, with a search for lower electronic states, in our DFT code (408 atoms): 136 s on one H100.", "r²SCAN single point of the host alone in the dipole's cell, with a search for lower electronic states, in our DFT code (408 atoms): 131 s on one H100.", "RPBE single point of the defect in the dipole's cell, with a search for lower electronic states, in our DFT code (408 atoms): 79 s on one H100.", "RPBE single point of the host alone in the dipole's cell, with a search for lower electronic states, in our DFT code (408 atoms): 87 s on one H100.", "PBEsol relaxation of the host alone in the perfect supercell, with a search for lower electronic states, in our DFT code (252 atoms): 33 s on one H100.", "PBEsol relaxation of the defect in the perfect supercell, with a search for lower electronic states, in our DFT code, 2 runs (252 atoms): 42 s each on one H100.", "PBEsol single point of the host alone in the perfect supercell, on a finer mesh, in our DFT code (252 atoms): 27 s on one H100.", "PBEsol single point of the defect in the perfect supercell, on a finer mesh, in our DFT code (252 atoms): 25 s on one H100.", "r²SCAN single point of the defect in the perfect supercell, with a search for lower electronic states, in our DFT code (252 atoms): 54 s on one H100.", "r²SCAN single point of the host alone in the perfect supercell, with a search for lower electronic states, in our DFT code (252 atoms): 57 s on one H100.", "RPBE single point of the defect in the perfect supercell, with a search for lower electronic states, in our DFT code (252 atoms): 33 s on one H100.", "RPBE single point of the host alone in the perfect supercell, with a search for lower electronic states, in our DFT code (252 atoms): 38 s on one H100."]}